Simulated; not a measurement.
{"formula": "Rb2PbAs2O7", "space_group": "C2/c", "property": "orbital make-up of the electronic states", "method": {"name": "r²SCAN, with Löwdin's projections of the states", "program": "our DFT code", "known_error": "In our tests on 61 crystals, our DFT code and VASP agreed within 0.05 eV on a centre and 1 point on a share nine times in ten, but another choice of orbitals often changes a share by 10 to 60% of itself, and typically moves a centre by 0.1 eV, or by 0.3 for an early metal's d and 0.7 for a metal's p."}, "notes": ["Our DFT code projects the states on free atoms' orbitals, made orthogonal by Löwdin's method, and our own script averages over energy, so counts and shares are approximate.", "A shell's centre is the mean energy of the middle 80% of its filled states, over all its element's atoms, and its marks are the means around their 10% and 90% points. Its count includes its share of the bonds, so a formally empty shell has one too.", "What a shell has below the lowest energy that is counted, as in the 2s bands of N, O and F, is left out, so its count can be short.", "Energies are from the valence-band top, and states are counted down to −12 eV, or −17 for Rb 4p, Pb 6s and As 4s. A shell may have gaps between its marks, so its centre is a mean and needn't be a level. Weight in a distant band can pull a mark far out, and the centre too.", "The shares of the highest filled and the lowest empty state are means over any states that are degenerate with them. Those within 0.3 eV can differ, since a flatter band nearby can outweigh that state.", "The rest of the states lies in shells that aren't named, such as most elements' outer s, or in no orbital, as between the atoms. Most metals' empty p shells aren't projected on, so their neighbours' counts and shares take in part of that weight.", "These states are calculated without spin–orbit coupling, which would split Pb 6p and Rb 4p.", "The remaining notes are on the crystal's structure and ground state.", "The gap in r²SCAN is typically 20 to 30% too narrow, by our tests.", "With spin–orbit coupling a gap in r²SCAN is usually too narrow, so it needn't be nearer the real one than the gap without."], "structure": {"cell": {"a": 10.644, "b": 6.047, "c": 13.828, "beta": 107.34}, "sites": [["Rb", "8f", 0.1499, 0.2092, 0.6702], ["Pb", "4c", 0.25, 0.25, 0], ["As", "8f", 0.0262, 0.2817, 0.3679], ["O", "4e", 0, 0.1372, 0.25], ["O", "8f", 0.1059, 0.484, 0.8589], ["O", "8f", 0.1115, 0.0971, 0.4508], ["O", "8f", 0.1274, 0.3258, 0.1268]], "relaxed_in": "r²SCAN", "starting_structure": "a guess, made by putting other elements into another crystal's structure, and relaxing or resizing it with learned potentials"}, "values": {"filled_shells": {"Rb 4p": {"electrons_per_atom": 6.0, "centre_eV": -9.25, "lower_mark_eV": -9.5, "upper_mark_eV": -9.1}, "Pb 6s": {"electrons_per_atom": 1.9, "centre_eV": -4.91, "lower_mark_eV": -7.9, "upper_mark_eV": -0.3}, "Pb 6p": {"electrons_per_atom": 0.8, "centre_eV": -3.63, "lower_mark_eV": -7.1, "upper_mark_eV": -1.7}, "As 4s": {"electrons_per_atom": 0.5, "centre_eV": -8.64, "lower_mark_eV": -9.8, "upper_mark_eV": -6.3}, "As 4p": {"electrons_per_atom": 1.2, "centre_eV": -4.76, "lower_mark_eV": -7.2, "upper_mark_eV": -2.7}, "O 2p": {"electrons_per_atom": 5.0, "centre_eV": -2.53, "lower_mark_eV": -6.2, "upper_mark_eV": -1.0}}, "shares_within_0.3_eV_of_the_valence_band_top_percent": {"O 2p": 73, "Pb 6s": 22, "As 4p": 1, "the rest": 4}, "shares_within_0.3_eV_of_the_conduction_band_bottom_percent": {"Pb 6p": 34, "O 2p": 19, "As 4s": 17, "As 4p": 1, "Pb 6s": 1, "the rest": 29}, "shares_of_the_highest_filled_state_percent": {"O 2p": 73, "Pb 6s": 22, "As 4p": 1, "the rest": 3}, "shares_of_the_lowest_empty_state_percent": {"Pb 6p": 33, "O 2p": 19, "As 4s": 17, "the rest": 31}}, "ground_state": {"method": "r²SCAN", "program": "our DFT code", "energy_above_hull_meV_per_atom": 0, "magnetic_order": "none"}, "notes_on_the_results": {"notes": ["The highest energy at which Rb 4p holds most of the states is −8.97 eV, and the next band begins 0.15 eV above that."]}, "run_times": {"this_property": ["Our DFT code, r²SCAN single point with density of states (24 atoms, 5×5×5 k-mesh, 11×11×11 k-mesh for the density of states): 2.4 min on 16 vCPUs (Intel Xeon)."]}}